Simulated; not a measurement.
{"property": "how strain changes a point defect's energies", "host": "monoclinic ZrO2", "formula": "ZrO2", "defect": "C on a site of O paired with Ta on a site of Zr", "symbol": "C_O–Ta_Zr", "method": "Plane-wave PAW DFT, in a supercell of 144 sites with one k-point away from Γ, Gaussian smearing of 0.01 eV and no symmetry, at 0 K and without vibrations, dispersion or spin–orbit coupling. Each charge starts from its own lowest site, structure and spin, which a search of many sites, rebonded shapes and random moves had found in r²SCAN and HSE06, without strain and with an older build. HSE06 relaxed the atoms to 0.005 eV/Å without strain, and to 0.01 at each strain of the series. DD-r²SCAN and r²SCAN each moved the atoms again, without strain. Each method has its own lattice and elastic constants, and its cutoff's middle is 510 eV in HSE06, 570 eV in DD-r²SCAN and 570 eV in r²SCAN. DD-r²SCAN is a dielectric-dependent global hybrid on r²SCAN, whose 20.6% of exact exchange is the inverse of r²SCAN's optical permittivity. Each relaxed cell was searched for lower electronic states. A strained one starts from the unstrained structure and magnetic order, so another form may come lower under strain. Dipoles come from the stress less the perfect supercell's, averaged over the defect's own symmetry. Charged formation energies have Kumagai and Oba's correction, with r²SCAN's static permittivity and its slope in the strain. Their dipoles take the band edge's own slope, in place of the program's estimated offset.", "known_error": "Against measurements, and as a share of their mean size, HSE06 missed the volumes of 12 dopants in Si, Ge, GaAs and diamond by 20% on average, the pressure shifts of 16 levels in Si, Ge, GaAs and InP by 19%, and the traceless dipoles of 6 defects in Si and diamond by 26%, with every clear sign right. Most of those levels' shifts are largely the band's own. No other host was checked, and so no oxide or nitride.", "definitions": "Strain and stress are positive in tension. The conventional cell's a lies along x and its b in the plane of x and y, and tensors are listed as xx, yy, zz, yz, xz and xy. The elastic dipole is minus the formation energy's slope in the strain, with the atoms' chemical potentials fixed. The relaxation volume is that energy's slope in the pressure, where 1 Å³ is 6.24 meV/GPa. It's the crystal's change of volume at a fixed number of sites. An atom's listed neighbours are only its nearest, and may leave out bonds that are over about a tenth longer. A charged defect's values depend on where its electrons go, and have the Fermi level tied to the valence band's top unless they name the conduction band. Where a strain splits either edge, dipoles and slopes take its mean, while the series takes the highest valence state and the lowest conduction one. Under biaxial strain the crystal is a film on the named plane with a free face, and under uniaxial stress a bar along the named direction with free sides, both by linear elasticity. The values hold only for the printed form and its copies under the host's symmetry. Any form on an unlike site or along an unlike bond wasn't strained, though it can lie close in energy and have slopes of the other sign.", "notes": ["By the search it can also take the charge +5 and +7, at which it wasn't strained."], "host_crystal": {"space_group": "P2_1/c", "a_b_c_Å": {"HSE06": [5.15, 5.197, 5.323], "DD-r²SCAN": [5.135, 5.199, 5.305], "r²SCAN": [5.153, 5.225, 5.33]}, "β_in_HSE06_degrees": 99.6, "volume_per_atom_Å3": {"HSE06": 11.71, "DD-r²SCAN": 11.65, "r²SCAN": 11.8}, "bulk_modulus_GPa": {"HSE06": 203, "DD-r²SCAN": 185, "r²SCAN": 176}, "elastic_constants_in_HSE06_GPa": {"C11": 344, "C12": 177, "C13": 107, "C15": 45, "C22": 393, "C23": 170, "C25": -6, "C33": 293, "C35": 1, "C44": 87, "C46": -10, "C55": 92, "C66": 130}, "band_gap_eV": {"HSE06": 5.3, "DD-r²SCAN": 6.02, "r²SCAN": 4.15}, "gap_under_pressure_meV_per_GPa": {"HSE06": -3.6, "DD-r²SCAN": 1.9, "r²SCAN": 0.8}, "dipole_to_add_per_unit_charge_for_the_conduction_band_in_HSE06_eV": [0.1, 3.7, -3.5, 0.0, -2.1, 0.0]}, "states": [{"charge": -1, "net_spin_μB": 0, "structure_in_HSE06": {"point_group_within_0.1_Å": "1", "in_words": "One Ta has 1 C at 1.97 Å and 6 O at 2.01 to 2.26 Å, and lies on a site of Zr, which in the perfect crystal has 7 neighbours at a mean 2.15 Å. One C has 1 Ta at 1.97 Å and 3 Zr at 2.17 to 2.23 Å, and lies on a site of O, which in the perfect crystal has 4 neighbours at a mean 2.21 Å.", "nearest_atoms_Å": ["Ta 0.27 0.68 0.66", "C -0.28 -0.68 -0.66", "O 1.49 2.12 -0.01", "O 1.98 -0.35 1.02", "O -1.23 1.79 1.65", "Zr -1.87 -1.82 0.28", "O -0.76 -0.77 1.99", "Zr -1.44 0.27 -2.29", "Zr 0.71 -2.26 -1.88", "O 1.06 1.38 2.62", "O -0.83 1.87 -0.91"]}, "Bader_charges_and_volumes_in_HSE06": "Ta +2.82 e and 9.7 Å³; C -1.80 e and 14.5 Å³; the perfect host's O -1.36 e and 12.7 Å³; the perfect host's Zr +2.73 e and 9.8 Å³", "elastic_dipole_eV": {"HSE06": [3.3, -1.0, -0.1, 0.4, -0.8, -1.4], "DD-r²SCAN": [4.5, -1.4, 2.4, 0.4, -1.2, -1.5], "r²SCAN": [4.2, -1.6, 2.1, 0.3, -1.1, -1.4]}, "relaxation_volume_Å3": {"HSE06": 1.0, "DD-r²SCAN": 3.1, "r²SCAN": 2.9}, "relaxation_volume_with_the_Fermi_level_at_the_conduction_band_Å3": {"HSE06": 1.6, "DD-r²SCAN": 2.8, "r²SCAN": 2.8}, "slopes_of_the_formation_energy": {"meV_per_%_of_biaxial_strain": {"(0 0 1)": {"HSE06": -27, "DD-r²SCAN": -11, "r²SCAN": -9}}, "meV_per_%_of_strain_under_uniaxial_stress": {"[1 0 0]": {"HSE06": -42, "DD-r²SCAN": -57, "r²SCAN": -54}}}}], "agreement_of_the_methods": "Each of the defect's volumes and slopes has 3 methods. Of the 4 that aren't close to zero, they agree on every sign, and their range is a median 54% of the largest size.", "series_in_HSE06": {"hydrostatic_pressure": {"volume_change_%": [-1.5, 0.0, 1.5], "pressure_GPa": [2.91, 0.0, -3.05], "band_gap_eV": [5.294, 5.296, 5.311], "charge_-1": {"change_in_formation_energy_meV": [37, 0, -9], "mean_distance_from_Ta_to_its_1_nearest_C_Å": [1.967, 1.973, 1.979], "mean_distance_from_C_to_its_1_nearest_Ta_Å": [1.967, 1.973, 1.979]}}, "biaxial_strain_on_(0 0 1)": {"strain_%": [-2.0, -1.0, 0.0, 1.0, 2.0], "stress_GPa": [-8.19, -4.09, 0.0, 3.97, 7.74], "volume_change_per_unit_strain": 1.05, "band_gap_eV": [5.553, 5.396, 5.296, 5.226, 5.17], "rise_of_the_valence_top_beyond_its_mean_slope_meV": [-42, -12, 0, -10, -36], "charge_-1": {"change_in_formation_energy_meV": [95, 37, 0, -19, -25], "mean_distance_from_Ta_to_its_1_nearest_C_Å": [1.958, 1.966, 1.973, 1.98, 1.988], "mean_distance_from_C_to_its_1_nearest_Ta_Å": [1.958, 1.966, 1.973, 1.98, 1.988]}}, "uniaxial_stress_along_[1 0 0]": {"strain_%": [-1.0, 0.0, 1.0], "stress_GPa": [-2.3, 0.0, 2.43], "volume_change_per_unit_strain": 0.47, "band_gap_eV": [5.296, 5.296, 5.285], "charge_-1": {"change_in_formation_energy_meV": [45, 0, -38], "mean_distance_from_Ta_to_its_1_nearest_C_Å": [1.972, 1.973, 1.975], "mean_distance_from_C_to_its_1_nearest_Ta_Å": [1.972, 1.973, 1.975]}}}, "run_times": ["HSE06 relaxation and search for lower states of the perfect supercell, in the DFT code (144 atoms): 37 s on one H200.", "HSE06 relaxation and search for lower states, in the DFT code (144 atoms): 51 s on one H100.", "HSE06 relaxations and searches for lower states under strain of the perfect supercell, in the DFT code, 2 runs (144 atoms): 54 to 107 s each on one H100.", "HSE06 relaxations and searches for lower states under strain of the perfect supercell, in the DFT code (144 atoms): 51 s on one H200.", "HSE06 relaxations and searches for lower states under strain, in the DFT code (144 atoms): 231 s on one H100.", "DD-r²SCAN relaxation and search for lower states of the perfect supercell, in the DFT code (144 atoms): 49 s on one H200.", "DD-r²SCAN relaxation and search for lower states, in the DFT code (144 atoms): 70 s on one H100.", "r²SCAN relaxation and search for lower states of the perfect supercell, in the DFT code (144 atoms): 147 s on 8 vCPUs (AMD EPYC).", "r²SCAN relaxation and search for lower states, in the DFT code (144 atoms): 319 s on 8 vCPUs (AMD EPYC 9755)."]}